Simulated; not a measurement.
{"formula": "Ba4Sb2O9", "space_group": "P6_3/m", "property": "orbital make-up of the electronic states", "method": {"name": "r²SCAN, with Löwdin's projections of the states", "program": "our DFT code", "known_error": "In our tests on 61 crystals, our DFT code and VASP agreed within 0.05 eV on a centre and 1 point on a share nine times in ten, but another choice of orbitals often changes a share by 10 to 60% of itself, and typically moves a centre by 0.1 eV, or by 0.3 for an early metal's d and 0.7 for a metal's p."}, "notes": ["Our DFT code projects the states on free atoms' orbitals, made orthogonal by Löwdin's method, and our own script averages over energy, so counts and shares are approximate.", "A shell's centre is the mean energy of the middle 80% of its filled states, over all its element's atoms, and its marks are the means around their 10% and 90% points. Its count includes its share of the bonds, so a formally empty shell has one too.", "What a shell has below the lowest energy that is counted, as in the 2s bands of N, O and F, is left out, so its count can be short.", "Energies are from the valence-band top, and states are counted down to −12 eV, or −17 for Ba 5p and Sb 5s. A shell may have gaps between its marks, so its centre is a mean and needn't be a level. Weight in a distant band can pull a mark far out, and the centre too.", "The shares of the highest filled and the lowest empty state are means over any states that are degenerate with them. Those within 0.3 eV can differ, since a flatter band nearby can outweigh that state.", "The empty d shell of Ba is projected on for the shares, and not for the counts.", "The d shell of Ba is wide enough to take in part of the neighbours' states, so its weight in the filled states can be too high.", "These states are calculated without spin–orbit coupling, which would split Ba 5p and Sb 5p.", "The remaining notes are on the crystal's structure and ground state.", "The gap in r²SCAN is typically 20 to 30% too narrow, by our tests."], "caution": "Some of these results are doubtful; see the notes after them.", "structure": {"cell": {"a": 6.102, "c": 16.468}, "sites": [["Ba", "2a", 0, 0, 0.25], ["Ba", "2b", 0, 0, 0], ["Ba", "4f", "1/3", "2/3", 0.1258], ["Sb", "4f", "1/3", "2/3", 0.6613], ["O", "6h", 0.4785, 0.0497, 0.25], ["O", "12i", 0.1104, 0.3529, 0.6072]], "relaxed_in": "r²SCAN", "starting_structure": "a guess, made by putting other elements into another crystal's structure, and relaxing or resizing it with learned potentials"}, "values": {"filled_shells": {"Ba 5p": {"electrons_per_atom": 5.9, "centre_eV": -10.47, "lower_mark_eV": -11.0, "upper_mark_eV": -9.1}, "Sb 5s": {"electrons_per_atom": 0.7, "centre_eV": -6.83, "lower_mark_eV": -8.0, "upper_mark_eV": -6.2}, "Sb 5p": {"electrons_per_atom": 1.1, "centre_eV": -3.57, "lower_mark_eV": -4.6, "upper_mark_eV": -2.6}, "O 2p": {"electrons_per_atom": 5.2, "centre_eV": -1.43, "lower_mark_eV": -4.5, "upper_mark_eV": -0.3}}, "shares_within_0.3_eV_of_the_valence_band_top_percent": {"O 2p": 94, "Ba 5d": 3, "the rest": 3}, "shares_within_0.3_eV_of_the_conduction_band_bottom_percent": {"O 2p": 17, "Sb 5s": 12, "Ba 5d": 8, "the rest": 63}, "shares_of_the_highest_filled_state_percent": {"O 2p": 96, "Ba 5d": 2, "the rest": 2}, "shares_of_the_lowest_empty_state_percent": {"O 2p": 14, "Sb 5s": 11, "Ba 5d": 7, "the rest": 68}}, "ground_state": {"method": "r²SCAN", "program": "our DFT code", "energy_above_hull_meV_per_atom": 0, "magnetic_order": "none"}, "notes_on_the_results": {"notes": ["The highest energy at which Ba 5p holds most of the states is −9.60 eV, and the next band begins 2.35 eV above that.", "The rest of the states lies in shells that aren't named, such as most elements' outer s, or in no orbital, as between the atoms. At the conduction-band bottom it is so large that the named shells are a poor description. Most metals' empty p shells aren't projected on, so their neighbours' counts and shares take in part of that weight."]}, "run_times": {"this_property": ["Our DFT code, r²SCAN single point with density of states, 2 runs (30 atoms, 75 k-points, 484-point k-mesh for the density of states): 41 to 51 s each on 16 vCPUs (AMD EPYC).", "Of these, the runs added for the analysis of the shells (methods run: r²SCAN) used 11 vCPU-minutes.", "Of these, the runs added for the analysis of the band edges (methods run: r²SCAN) used 14 vCPU-minutes.", "A calculation may also rest on runs that weren't added for it."]}}